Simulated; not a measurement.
{"material": "P4/nmm ZrSiSe(001) on Fm-3m PbS(100)", "family": "metals on semiconductors and insulators", "design": {"substrate": "PbS", "film": "ZrSiSe", "fit": 1}, "method": "One abrupt interface between two stoichiometric slabs in vacuum, at 0 K, with the film strained to the substrate. Indices are on the axes of each space group's standard setting. Each crystal was relaxed beforehand in r²SCAN+rVV10 in VASP. The learned potential PET-MAD ranked its faces and endings, and with D3 chose the arrangement, and but for magnetic metals and some other magnets set the film's thinning and inner displacements and each slab's far face, which DFT holds as they are. r²SCAN+rVV10 in our DFT code (PAW, 480 eV, dipole correction) relaxed up to 6 Å on each side of the interface, and the same atoms of each slab alone, for up to three pairs of endings. The values are those of the pair with the highest work of separation less the cost of its two cuts, which is the potential's less what the bare slabs gain in DFT. Band edges are those of the unstrained bulk crystals in HSE06, plus any spin–orbit shift, lined up by the atoms' potentials in each slab's middle, and followed to the interface along any field there. The spin–orbit shifts of PbS are HSE06's own, on that build. They're how far the whole zone's edges move, against the mean potential, when the coupling is turned on.", "check_against_measurements": {"summary": "The barriers were compared with published measurements on 249 pairs, whatever face was measured and with a pair's two barriers related by its measured gap, and were 0.45 eV off for electrons and 0.53 for holes (root mean square), with the largest misses on wide gaps. Their differences between two substrates under one metal beat predicting none, though for electrons only narrowly without the gaps of over 5 eV, but those between two metals on one substrate didn't: they were 0.44 eV off against 0.38, though 70% of those measured at 0.2 eV or more had the right sign. The works were compared with those of 62 pairs, mostly from liquid drops on ceramics or glass and then raised by 28% (the median by which the solid metals' calculated surface energies exceed their liquids' measured surface tensions), and were 0.76 J/m² too high on average, most of all on nitrides, SiC and diamond, and their differences were worse than predicting none (1.04 against 0.54 J/m²). The dipole is unchecked. Where two metals' barriers were calculated to differ by 0.65 eV or more, the measured difference was typically a third of that, so a ranking of metals is the calculation's, and may not hold in real contacts. The 25 electron barriers that were calculated at 0.6 eV or less, with 1.5 eV or more for holes, were 0.5 eV too low on average. About a fifth of the library was added after this comparison: most of its magnets, ordered alloys and semimetals, every crystal of over 24 atoms, and those with Pr, Nd or a noble gas. Eleven electron barriers with those metals, seven of them Cr's, were then 0.77 eV off, or 0.43 without Cr on BN, which was 2.2 eV too low. Three more were stopped unfinished.", "properties": {"electron barrier": {"bar": "missed, with an error in a change of substrate of 0.63 eV, against a bar of 0.40 and 1.31 for predicting no change", "least_change_taken_as_resolved": "0.65 eV"}, "hole barrier": {"bar": "missed, with an error in a change of substrate of 0.80 eV, against a bar of 0.40 and 1.71 for predicting no change", "least_change_taken_as_resolved": "0.8 eV"}}, "failed": {"a barrier's change between two metals on one substrate": "an error of 0.44 eV, against a bar of 0.40 and 0.38 for predicting no change", "work of separation": "an error in a change of 1.04 J/m², against a bar of 0.45 and 0.54 for predicting no change"}}, "known_limit": "Against measurements of liquid metals on crystals with a gap, this method's works of separation did worse than predicting no change. They are those of ideal, clean faces, and can be many times the measured ones, above all on diamond, SiC and nitrides. Our DFT code often warns that a k-mesh, which is shifted off Γ, lacks the crystal's symmetry. For 107 bulk crystals with that warning, the HSE06 gaps were within 0.1 eV of VASP's. Its effect on the slabs is untested.", "warnings": ["Nothing tests how far the two crystals would react in time, or whether this interface could be grown. Other faces, endings or oxygen contents can give very different values."], "caution": "Some of these results are doubtful; see the notes after them.", "substrate": {"formula": "PbS", "space_group": "Fm-3m", "lattice_lengths_A": [5.944, 5.944, 5.944], "face": "(100)", "cells_in_the_ending": 1, "outer_planes_before_relaxing": "PbS, PbS at 3.0 Å", "on_the_relaxed_bare_face": "each element's outermost atom lies at a depth of 0.0 Å for Pb and 0.0 Å for S", "hse06_gap_eV": 0.3, "r2scan_rvv10_gap_without_spin_orbit_coupling_eV": 0.59, "spin_orbit_coupling_included": true, "bare_ionisation_energy_eV": 4.4, "bare_electron_affinity_eV": 4.1}, "film": {"formula": "ZrSiSe", "space_group": "P4/nmm", "lattice_lengths_A": [3.61, 3.61, 8.538], "face": "(001)", "cells_in_the_ending": 1, "outer_planes_before_relaxing": "Se, Zr at 1.0 Å", "on_the_relaxed_bare_face": "each element's outermost atom lies at a depth of 0.0 Å for Se, 1.1 Å for Zr and 3.2 Å for Si", "note": "The lattice lengths are the unstrained crystal's, and the bare levels the strained film's.", "bare_work_function_eV": 5.02}, "fit": "5 cells of ZrSiSe(001) on 4 of PbS(100), with [2-10] along [011], in 70.7 Å² and 124 atoms; the film is strained by +4.2% and +4.2% in the plane and −4.0% along its normal", "values": {"electron_barrier_eV": 0.41, "hole_barrier_eV": -0.11, "work_of_separation_J_per_m2": 0.39, "shortest_distance_across_A": 3.26, "interface_dipole_eV": 0.51}, "standard_errors": {"electron_barrier_eV": 0.2, "hole_barrier_eV": 0.2, "interface_dipole_eV": 0.2}, "definitions": {"electron_barrier_eV": "The substrate's conduction edge less the Fermi level.", "hole_barrier_eV": "The Fermi level less the substrate's valence edge.", "work_of_separation_J_per_m2": "The energy to part the interface into two relaxed slabs, with the film still strained.", "shortest_distance_across_A": "The shortest distance between an atom of the substrate and one of the film.", "interface_dipole_eV": "How far joining raises the film's levels against the substrate's, from where a common vacuum level puts them.", "standard_errors": "Rough allowances for tied endings, a field in a slab, charge in r²SCAN's bands or a semimetal's gap on the k-mesh. They aren't statistical, and leave out the method's own error."}, "search": ["the learned potential PET-MAD, with D3's dispersion, relaxed 32 placings, and has a work of separation of 0.42 J/m² for this one", "PbS ends, before relaxing and in one cell of its face, in PbS, PbS at 3.0 Å", "ZrSiSe ends, before relaxing and in one cell of its face, in Se, Zr at 1.0 Å"], "other_endings": [], "bonding": "shortest distance across 3.26 Å (Se–Pb, the film's atom first); contacts within 1.17 times their covalent radii and 0.7 Å of both atoms' shortest: none", "structure": {"cell_A": [[8.407, 0.0, 0.0], [0.0, 8.407, 0.0], [0.0, 0.0, 51.84]], "symbols": "Pb S Pb S Pb S Pb S Pb S Pb S Pb S Pb S Pb S Pb S Pb S Pb S Pb S Pb S Pb S Pb S Pb S Pb S Pb S Pb S Pb S Pb S Pb S Pb S Pb S Pb S Pb S Pb S Pb S Pb S Pb S Pb S Se Zr Si Si Zr Se Se Zr Si Si Zr Se Se Zr Si Si Zr Se Se Zr Si Si Zr Se Se Zr Si Si Zr Se Se Zr Si Si Zr Se Se Zr Si Si Zr Se Se Zr Si Si Zr Se Se Zr Si Si Zr Se Se Zr Si Si Zr Se", "substrate_atoms": 64, "positions_from_the_learned_potential_A": [[2.11, 2.1, 6.68], [0.01, 0.01, 6.73], [0.0, 8.4, 9.5], [2.11, 2.1, 9.46], [2.1, 2.1, 12.61], [0.0, 0.0, 12.61], [0.0, 0.0, 15.58], [2.1, 2.1, 15.58], [2.1, 2.1, 18.56], [0.0, 0.0, 18.56], [0.0, 0.0, 21.53], [2.1, 2.1, 21.53], [2.11, 2.1, 24.64], [0.0, 0.01, 24.75], [8.39, 8.39, 27.56], [2.15, 2.11, 27.38], [2.11, 6.31, 6.68], [0.01, 4.21, 6.73], [0.0, 4.2, 9.5], [2.11, 6.3, 9.46], [2.1, 6.3, 12.61], [0.0, 4.2, 12.61], [0.0, 4.2, 15.58], [2.1, 6.3, 15.58], [2.1, 6.3, 18.56], [0.0, 4.2, 18.56], [0.0, 4.2, 21.53], [2.1, 6.3, 21.53], [2.09, 6.3, 24.64], [0.0, 4.21, 24.66], [8.4, 4.2, 27.53], [2.09, 6.3, 27.38], [6.31, 2.1, 6.68], [4.21, 0.01, 6.73], [4.21, 8.4, 9.5], [6.31, 2.1, 9.46], [6.3, 2.1, 12.61], [4.2, 0.0, 12.61], [4.2, 0.0, 15.58], [6.3, 2.1, 15.58], [6.3, 2.1, 18.56], [4.2, 0.0, 18.56], [4.2, 0.0, 21.53], [6.3, 2.1, 21.53], [6.3, 2.12, 24.64], [4.2, 0.0, 24.66], [4.18, 0.0, 27.53], [6.32, 2.15, 27.37], [6.31, 6.31, 6.68], [4.21, 4.21, 6.73], [4.21, 4.2, 9.5], [6.31, 6.3, 9.46], [6.3, 6.3, 12.61], [4.2, 4.2, 12.61], [4.2, 4.2, 15.58], [6.3, 6.3, 15.58], [6.3, 6.3, 18.56], [4.2, 4.2, 18.56], [4.2, 4.2, 21.53], [6.3, 6.3, 21.53], [6.3, 6.31, 24.63], [4.2, 4.21, 24.55], [4.2, 4.2, 27.49], [6.28, 6.33, 27.37], [1.71, 5.11, 45.16], [4.24, 4.27, 44.12], [3.39, 5.95, 41.99], [2.55, 3.43, 42.0], [1.71, 5.11, 39.87], [4.23, 4.27, 38.92], [1.71, 5.11, 36.89], [4.23, 4.27, 35.94], [3.39, 5.95, 33.81], [2.55, 3.43, 33.81], [1.71, 5.12, 31.7], [4.23, 4.26, 30.66], [3.39, 1.75, 45.16], [5.92, 0.91, 44.12], [5.08, 2.59, 41.99], [4.23, 0.06, 42.0], [3.39, 1.74, 39.87], [5.91, 0.9, 38.92], [3.39, 1.74, 36.89], [5.92, 0.91, 35.94], [5.07, 2.58, 33.81], [4.23, 0.07, 33.82], [3.39, 1.74, 31.7], [5.9, 0.87, 30.66], [6.76, 3.43, 45.16], [0.87, 2.59, 44.12], [0.03, 4.27, 41.99], [7.59, 1.74, 42.0], [6.76, 3.43, 39.87], [0.87, 2.59, 38.92], [6.76, 3.43, 36.89], [0.87, 2.59, 35.94], [0.03, 4.27, 33.82], [7.59, 1.75, 33.82], [6.76, 3.42, 31.7], [0.83, 2.6, 30.66], [0.03, 0.07, 45.16], [2.55, 7.63, 44.12], [1.71, 0.91, 41.99], [0.87, 6.79, 42.0], [0.03, 0.06, 39.87], [2.55, 7.63, 38.92], [0.03, 0.06, 36.89], [2.55, 7.63, 35.94], [1.71, 0.91, 33.81], [0.87, 6.79, 33.81], [0.03, 0.07, 31.7], [2.57, 7.67, 30.66], [5.07, 6.79, 45.16], [7.6, 5.95, 44.12], [6.76, 7.63, 41.99], [5.91, 5.11, 42.0], [5.07, 6.79, 39.87], [7.6, 5.95, 38.92], [5.07, 6.79, 36.89], [7.6, 5.95, 35.94], [6.76, 7.63, 33.81], [5.92, 5.11, 33.81], [5.08, 6.8, 31.7], [7.63, 5.94, 30.66]], "relaxed_positions_A": [[2.11, 2.1, 6.68], [0.01, 0.01, 6.73], [0.0, 8.4, 9.5], [2.11, 2.1, 9.46], [2.1, 2.1, 12.61], [0.0, 0.0, 12.61], [0.0, 0.0, 15.58], [2.1, 2.1, 15.58], [2.1, 2.1, 18.56], [0.0, 0.0, 18.56], [0.0, 0.0, 21.53], [2.1, 2.1, 21.53], [2.1, 2.1, 24.6], [0.0, 0.01, 24.78], [8.39, 8.38, 27.54], [2.14, 2.1, 27.36], [2.11, 6.31, 6.68], [0.01, 4.21, 6.73], [0.0, 4.2, 9.5], [2.11, 6.3, 9.46], [2.1, 6.3, 12.61], [0.0, 4.2, 12.61], [0.0, 4.2, 15.58], [2.1, 6.3, 15.58], [2.1, 6.3, 18.56], [0.0, 4.2, 18.56], [0.0, 4.2, 21.53], [2.1, 6.3, 21.53], [2.1, 6.31, 24.61], [0.0, 4.21, 24.66], [8.4, 4.2, 27.46], [2.09, 6.29, 27.37], [6.31, 2.1, 6.68], [4.21, 0.01, 6.73], [4.21, 8.4, 9.5], [6.31, 2.1, 9.46], [6.3, 2.1, 12.61], [4.2, 0.0, 12.61], [4.2, 0.0, 15.58], [6.3, 2.1, 15.58], [6.3, 2.1, 18.56], [4.2, 0.0, 18.56], [4.2, 0.0, 21.53], [6.3, 2.1, 21.53], [6.31, 2.1, 24.6], [4.2, 0.01, 24.66], [4.19, -0.01, 27.46], [6.32, 2.14, 27.36], [6.31, 6.31, 6.68], [4.21, 4.21, 6.73], [4.21, 4.2, 9.5], [6.31, 6.3, 9.46], [6.3, 6.3, 12.61], [4.2, 4.2, 12.61], [4.2, 4.2, 15.58], [6.3, 6.3, 15.58], [6.3, 6.3, 18.56], [4.2, 4.2, 18.56], [4.2, 4.2, 21.53], [6.3, 6.3, 21.53], [6.3, 6.31, 24.61], [4.21, 4.21, 24.55], [4.2, 4.19, 27.39], [6.29, 6.33, 27.37], [1.71, 5.11, 45.17], [4.23, 4.27, 44.13], [3.39, 5.95, 42.01], [2.55, 3.42, 42.01], [1.71, 5.11, 39.89], [4.23, 4.27, 38.93], [1.71, 5.11, 36.91], [4.23, 4.27, 35.95], [3.39, 5.95, 33.82], [2.55, 3.43, 33.82], [1.7, 5.11, 31.71], [4.23, 4.26, 30.65], [3.39, 1.75, 45.17], [5.92, 0.91, 44.13], [5.07, 2.59, 42.01], [4.23, 0.06, 42.01], [3.39, 1.74, 39.89], [5.91, 0.9, 38.93], [3.39, 1.74, 36.91], [5.91, 0.9, 35.95], [5.07, 2.58, 33.82], [4.23, 0.06, 33.82], [3.39, 1.74, 31.71], [5.9, 0.87, 30.65], [6.75, 3.43, 45.17], [0.87, 2.59, 44.13], [0.03, 4.27, 42.01], [7.59, 1.74, 42.01], [6.75, 3.42, 39.89], [0.87, 2.58, 38.93], [6.75, 3.42, 36.91], [0.87, 2.59, 35.95], [0.03, 4.27, 33.82], [7.59, 1.74, 33.82], [6.76, 3.42, 31.71], [0.84, 2.6, 30.65], [0.03, 0.07, 45.17], [2.55, 7.63, 44.13], [1.71, 0.91, 42.01], [0.87, 6.79, 42.01], [0.03, 0.06, 39.89], [2.55, 7.63, 38.93], [0.03, 0.06, 36.91], [2.55, 7.63, 35.95], [1.71, 0.91, 33.82], [0.87, 6.79, 33.82], [0.03, 0.06, 31.71], [2.56, 7.66, 30.65], [5.07, 6.79, 45.17], [7.6, 5.95, 44.13], [6.76, 7.63, 42.01], [5.91, 5.11, 42.01], [5.07, 6.79, 39.89], [7.59, 5.95, 38.93], [5.07, 6.79, 36.91], [7.6, 5.95, 35.95], [6.75, 7.63, 33.82], [5.92, 5.11, 33.82], [5.08, 6.79, 31.71], [7.63, 5.94, 30.65]], "largest_force_eV_per_A": 0.028}, "notes_on_the_results": {"warnings": ["Spin–orbit coupling may close or invert PbS's gap, so its edges may be out by a few tenths of an eV.", "The Fermi level has reached r²SCAN's own valence band, whose carriers hold it back, so the barriers are less sure. The edges are read just behind the relaxed atoms.", "A negative barrier's size isn't reliable, since the edges were corrected after the charge had settled, and the k-mesh misses the band's extremum. It means that there is little or no barrier, and that the other is about the gap.", "ZrSiSe has few states at its Fermi level, which its faces, strain or doping can therefore move, and it's calculated without spin–orbit coupling.", "The comparison with measurements had no search of the whole zone, and took every spin–orbit shift from r²SCAN, so it doesn't test how the edges of PbS are found here."]}, "run_times": ["structure search with the learned potential PET-MAD and D3 (124 atoms): 146 s on 16 vCPUs (Intel Xeon).", "r²SCAN+rVV10 potentials and edges of a bulk crystal in our DFT code (2 atoms): 5 s on 16 vCPUs (AMD EPYC).", "HSE06 band edges of a bulk crystal in our DFT code (2 atoms): 8 s on 16 vCPUs (AMD EPYC).", "r²SCAN+rVV10 relaxation of a slab in our DFT code, 3 runs (60 to 124 atoms): 37 to 195 s each on 16 vCPUs (Intel Xeon).", "r²SCAN+rVV10 single point of a slab in our DFT code (124 atoms): 347 s on 60 vCPUs (Intel Xeon).", "r²SCAN+rVV10 single point of a slab in our DFT code, 2 runs (60 to 64 atoms): 116 to 154 s each on 16 vCPUs (Intel Xeon).", "HSE06 band edges of PbS, at listed points and over the zone, in our DFT code (2 atoms): 9 s on 16 vCPUs (AMD EPYC).", "HSE06 band edges of PbS over the zone, without and with spin–orbit coupling, each started from r²SCAN, in our DFT code (2 atoms): 54 s on 16 vCPUs (Intel Xeon)."]}